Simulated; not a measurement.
{"series": "Adsorption of Hacac on β-Ga₂O₃(010)", "what_changes": "how the surface is ended", "about": "These values are gathered from the members' own records, and the series may have further members that aren't given here. A pair of members is compared in the methods that have both. The methods disagree on it if two put it in opposite orders, each by more than any stated margin, and it's otherwise too close to tell if one is within that margin. Signs are counted likewise. A percentage is null where the mean size is within the margin. Agreement between methods doesn't show that they're right.", "quantities": [{"quantity": "adsorption energy, in eV", "methods_and_checks": ["Plane-wave PAW DFT, with one adsorbate in a periodic slab's cell. A learned potential proposed the poses, r²SCAN+rVV10 relaxed the best, and the other functionals took its lowest structure, which they relaxed again on metals and left as it was elsewhere, so another form may be lower in them. Each value is for the lowest structure found in which the adsorbate stays whole, counted from the clean slab and the free adsorbate, and is negative for binding. A member that reacted in every start, or in effect in its lowest structure, is missing. Reactions weren't searched for and no barrier was calculated, so a member with no remark on a lower product may be only metastable too. Members can also differ in their cell, as each one's coverage shows, and unlike surfaces in their slab's thickness and in how fully they're ended."], "members": [{"member": "bare β-Ga₂O₃(010)", "note": "0.7 per nm²; C bonded to the surface's O at 1.42 Å, hydrogen-bonded, with 1 Ga–O bond of the slab opened; counted from a metastable form of the clean slab; the search also met a lower product of a reaction, at -3.34 eV in r²SCAN+rVV10", "r²SCAN+rVV10": -2.29, "rev-vdW-DF2": -1.86, "RPBE-D3": -1.55, "HSE06-D3": -2.32, "ωB97M-V": -2.46}, {"member": "fluorinated β-Ga₂O₃(010), with 2.9 terminal F and 8.7 bridging F per nm²", "note": "0.7 per nm²; O bonded to the surface's Ga at 1.93 Å, hydrogen-bonded; counted from a metastable form of the clean slab; its class is unchecked against measurements", "r²SCAN+rVV10": -2.06, "rev-vdW-DF2": -1.7, "RPBE-D3": -1.45, "HSE06-D3": -1.89, "ωB97M-V": -2.06}, {"member": "hydroxylated β-Ga₂O₃(010), with 5.8 terminal OH and 5.8 bridging OH per nm²", "note": "0.7 per nm²; O bonded to the surface's Ga at 2.13 Å, hydrogen-bonded; counted from a metastable form of the clean slab; the search also met a lower product of a reaction, at -1.26 eV in r²SCAN+rVV10; its class is unchecked against measurements", "r²SCAN+rVV10": -1.19, "rev-vdW-DF2": -0.88, "RPBE-D3": -0.83, "HSE06-D3": -1.02, "ωB97M-V": -1.22}], "agreement": {"margin": 0.05, "all methods": {"on_each_member's_sign": {"agree": 3, "disagree": 0}, "on_each_pair's_order": {"agree": 3, "disagree": 0}}, "rev-vdW-DF2 against r²SCAN+rVV10": {"on_each_member's_sign": {"agree": 3, "disagree": 0}, "on_each_pair's_order": {"agree": 3, "disagree": 0}, "mean_difference": 0.367, "mean_absolute_difference_as_percent_of_the_mean_size": 19.9, "mean_absolute_difference_in_changes_between_members_as_percent_of_their_mean_size": 10.9}, "RPBE-D3 against r²SCAN+rVV10": {"on_each_member's_sign": {"agree": 3, "disagree": 0}, "on_each_pair's_order": {"agree": 3, "disagree": 0}, "mean_difference": 0.57, "mean_absolute_difference_as_percent_of_the_mean_size": 30.9, "mean_absolute_difference_in_changes_between_members_as_percent_of_their_mean_size": 34.5}, "HSE06-D3 against r²SCAN+rVV10": {"on_each_member's_sign": {"agree": 3, "disagree": 0}, "on_each_pair's_order": {"agree": 3, "disagree": 0}, "mean_difference": 0.103, "mean_absolute_difference_as_percent_of_the_mean_size": 6.7, "mean_absolute_difference_in_changes_between_members_as_percent_of_their_mean_size": 18.2}, "ωB97M-V against r²SCAN+rVV10": {"on_each_member's_sign": {"agree": 3, "disagree": 0}, "on_each_pair's_order": {"agree": 3, "disagree": 0}, "mean_difference": -0.0667, "mean_absolute_difference_as_percent_of_the_mean_size": 3.6, "mean_absolute_difference_in_changes_between_members_as_percent_of_their_mean_size": 15.5}}}]}